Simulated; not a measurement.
{"series": "Ordered monolayers: R = 1H,1H,2H,2H-perfluorohexyl; bare RuAl(110); 2.66 molecules per nm²", "what_changes": "the head", "about": "These values are gathered from the members' own records, and the series may have further members that aren't given here. A pair of members is compared in the methods that have both. The methods disagree on it if two put it in opposite orders, each by more than any stated margin, and it's otherwise too close to tell if one is within that margin. Signs are counted likewise. A percentage is null where the mean size is within the margin. Agreement between methods doesn't show that they're right.", "quantities": [{"quantity": "the energy of the equation, per molecule, in eV", "methods_and_checks": ["Plane-wave PAW DFT in VASP 6.6.1, at 0 K with no vibrations. rev-vdW-DF2 relaxed the structures, and r²SCAN+rVV10, optB88-vdW and BEEF-vdW are single points on those. These calculations missed our marks against measured monolayers, as their changes of work function are off by 69 to 87%, mostly too negative, and their energies are unchecked. A second, harder search of 55 random layers found a packing over 0.1 eV lower for 3 of them, by up to 0.3 eV (16%). It moved their changes of work function, which depend strongly on the packing, by about 0.14 eV (12%) on average, and by up to 1.6 eV."], "members": [{"member": "R–COOH → RCOO* + ½ H₂", "rev-vdW-DF2": -1.59, "r²SCAN+rVV10": -1.72, "optB88-vdW": -1.94, "BEEF-vdW": -1.37}, {"member": "R–PO(OH)₂ → RPO₃H* + ½ H₂", "rev-vdW-DF2": -2.21, "r²SCAN+rVV10": -2.29, "optB88-vdW": -2.63, "BEEF-vdW": -2.0}, {"member": "R–SH → RS* + ½ H₂", "rev-vdW-DF2": -2.61, "r²SCAN+rVV10": -2.8, "optB88-vdW": -2.78, "BEEF-vdW": -2.3}], "agreement": {"margin": 0.1, "all methods": {"on_each_member's_sign": {"agree": 3, "disagree": 0}, "on_each_pair's_order": {"agree": 3, "disagree": 0}}, "r²SCAN+rVV10 against rev-vdW-DF2": {"on_each_member's_sign": {"agree": 3, "disagree": 0}, "on_each_pair's_order": {"agree": 3, "disagree": 0}, "mean_difference": -0.133, "mean_absolute_difference_as_percent_of_the_mean_size": 6.2, "mean_absolute_difference_in_changes_between_members_as_percent_of_their_mean_size": 10.8}, "optB88-vdW against rev-vdW-DF2": {"on_each_member's_sign": {"agree": 3, "disagree": 0}, "on_each_pair's_order": {"agree": 3, "disagree": 0}, "mean_difference": -0.313, "mean_absolute_difference_as_percent_of_the_mean_size": 14.7, "mean_absolute_difference_in_changes_between_members_as_percent_of_their_mean_size": 24.5}, "BEEF-vdW against rev-vdW-DF2": {"on_each_member's_sign": {"agree": 3, "disagree": 0}, "on_each_pair's_order": {"agree": 3, "disagree": 0}, "mean_difference": 0.247, "mean_absolute_difference_as_percent_of_the_mean_size": 11.5, "mean_absolute_difference_in_changes_between_members_as_percent_of_their_mean_size": 9.8}}}, {"quantity": "the change of work function, in eV", "methods_and_checks": ["Plane-wave PAW DFT in VASP 6.6.1, at 0 K with no vibrations. rev-vdW-DF2 relaxed the structures, and r²SCAN+rVV10, optB88-vdW and BEEF-vdW are single points on those. These calculations missed our marks against measured monolayers, as their changes of work function are off by 69 to 87%, mostly too negative, and their energies are unchecked. A second, harder search of 55 random layers found a packing over 0.1 eV lower for 3 of them, by up to 0.3 eV (16%). It moved their changes of work function, which depend strongly on the packing, by about 0.14 eV (12%) on average, and by up to 1.6 eV."], "members": [{"member": "R–COOH → RCOO* + ½ H₂", "rev-vdW-DF2": -0.78, "r²SCAN+rVV10": -0.82, "optB88-vdW": -0.75, "BEEF-vdW": -0.69}, {"member": "R–PO(OH)₂ → RPO₃H* + ½ H₂", "rev-vdW-DF2": -0.04, "r²SCAN+rVV10": -0.11, "optB88-vdW": -0.02, "BEEF-vdW": 0.02}, {"member": "R–SH → RS* + ½ H₂", "rev-vdW-DF2": 0.09, "r²SCAN+rVV10": 0.08, "optB88-vdW": 0.12, "BEEF-vdW": 0.19}], "agreement": {"margin": 0.3, "all methods": {"on_each_member's_sign": {"agree": 1, "disagree": 0, "too_close_to_tell": 2}, "on_each_pair's_order": {"agree": 2, "disagree": 0, "too_close_to_tell": 1}}, "r²SCAN+rVV10 against rev-vdW-DF2": {"on_each_member's_sign": {"agree": 1, "disagree": 0, "too_close_to_tell": 2}, "on_each_pair's_order": {"agree": 2, "disagree": 0, "too_close_to_tell": 1}, "mean_difference": -0.04, "mean_absolute_difference_as_percent_of_the_mean_size": 13.2, "mean_absolute_difference_in_changes_between_members_as_percent_of_their_mean_size": 6.9}, "optB88-vdW against rev-vdW-DF2": {"on_each_member's_sign": {"agree": 1, "disagree": 0, "too_close_to_tell": 2}, "on_each_pair's_order": {"agree": 2, "disagree": 0, "too_close_to_tell": 1}, "mean_difference": 0.0267, "mean_absolute_difference_as_percent_of_the_mean_size": 8.8, "mean_absolute_difference_in_changes_between_members_as_percent_of_their_mean_size": 1.1}, "BEEF-vdW against rev-vdW-DF2": {"on_each_member's_sign": {"agree": 1, "disagree": 0, "too_close_to_tell": 2}, "on_each_pair's_order": {"agree": 2, "disagree": 0, "too_close_to_tell": 1}, "mean_difference": 0.0833, "mean_absolute_difference_as_percent_of_the_mean_size": 27.5, "mean_absolute_difference_in_changes_between_members_as_percent_of_their_mean_size": 4.6}}}]}